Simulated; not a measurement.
{"capacitor": "A film of polar (Pca2₁) Hf₀.₅Zr₀.₅O₂ (111), 6 cation planes thick, at the polar bulk's lattice, between Ru(0001) electrodes, polarised upwards, with one O vacancy just under cation plane 3 (by its place in the cubic fluorite), on a site that is threefold in the bulk", "model": "It's a periodic stack at 0 K, which starts as one domain with abrupt, coherent interfaces, though the search may move their outermost anions. One slab of the electrode joins the film's top to the next image's bottom, which shorts the capacitor. The cell's area is 45.3 Å², each plane has 4 of the film's cations, and the electrodes are strained onto it. The alloy is one ordered arrangement, with the same composition in every layer, so its gap can differ from a random alloy's. Unless a change is named, the film starts stoichiometric, with each face ending in a whole plane of O, one for each outermost cation. Its polar axis is at about 55° to its normal. Polarisation is counted from the cubic fluorite's, with every O kept between its two planes of cations.", "method": "Plane-wave PAW DFT in VASP 6.6.1 at 520 eV, with 4 irreducible k-points, Gaussian smearing of 0.15 eV and no spin. For each face the learned potential PET-MAD proposed structures, from a basin-hopping search of the registry and the outermost atoms' places, at one orientation of the electrode. Where it found several low ones, they were ranked by three DFT steps each, in a film of 4 cation planes whose middle was held as in the bulk. The whole stack's atoms and its third cell vector were then relaxed in r²SCAN+rVV10, with PET-MAD proposing the steps. Every other method is a single point on that structure. In that relaxed stack PET-MAD tried 2 anions to take. After three DFT steps its best starts had 0.00 eV, 0.17 eV and 0.16 eV (from the unrelaxed site) over the one that was relaxed in r²SCAN+rVV10, as a neutral cell. The defect repeats every 45 Å² (2.2×10¹⁴ cm⁻²), with its nearest image 7.1 Å away. A defect can trade electrons with the electrodes, and a charged one is then a sheet of charge, which can cost more than a dilute one would. The O goes to O₂ at 0 K, with no zero-point energy or correction of the molecule's binding. Where atoms took each other's sites, the defect is given where it ended. The emptied site is carried with the cation planes beside it. The bands' shifts are those of the electrostatic potential at the cations. A barrier is the distance from the Fermi level to the film's band edge, extrapolated to its outermost cations along the straight line of the electrostatic potential at its middle's atoms, whose slope is the field. In a polar (001) fluorite that line is fitted with a tail from each face, which falls to 31% a plane, so its field is the one that the middle would have without the faces' distortions. r²SCAN+rVV10's edges are those of a crystal that repeats the film's middle, on a Γ-centred mesh and without spin–orbit coupling. A layer's offset is null where it lacks a fifth or more of the bulk's anions.", "known_errors": "These energies have no measured values to be checked against. Faces of nearly the same energy can have very different barriers, and the search can miss a lower one. Between HfO₂, Hf₀.₅Zr₀.₅O₂ and ZrO₂ on one electrode, beyond the usual shift between those films, 30% of the barriers differed by over 0.25 eV (14% of their mean), and the worst by 2.5 eV, which can reverse the change on switching. So such a difference may come from the face that was found, and not from the film or electrode.", "numerical_checks": "The relaxation took 9 DFT points, and left a largest force of 0.048 eV/Å. A single point with spin ended with no moment over 0.05 µB.", "doubts": ["Some of these results are doubtful; see the notes after them."], "the_film's_bulk": {"lattice": "stress-free", "atoms_in_its_cell": 12, "that_cell's_r²SCAN+rVV10_edges_A": [5.245, 5.035, 5.057], "angles_deg": [90.0, 90.0, 90.0], "gaps_eV": {"r²SCAN+rVV10": 4.59, "PBEsol": 4.03, "LDA": 3.97, "RPBE": 4.14, "TASK": 5.33, "HSE06": 5.75}, "the_polar_phase's_r²SCAN+rVV10_polarisation_across_the_film_uC_per_cm2": 31.9, "its_PBEsol_optical_permittivity": 5.31}, "the_electrodes": {"crystal": "hcp Ru", "face": "Ru(0001)", "r²SCAN+rVV10_bulk_a_b_c_A": [2.699, 2.699, 4.255], "principal_strains_to_fit_the_film_percent": [2.6, -0.1], "atomic_planes": 6, "atoms_in_its_first_plane": {"Ru": 7}}, "energy_to_make_it_eV": {"r²SCAN+rVV10": 6.53, "PBEsol": 5.98, "LDA": 6.46, "RPBE": 5.46, "the_methods_agree_in_sign": "yes", "PBEsol_on_a_finer_k-mesh": 6.0}, "without_the_defect": {"outcome": "It stays polar, with 109% of the bulk's polarisation across its middle.", "r²SCAN+rVV10_barriers_at_the_bottom_and_top_eV": {"for_electrons": [1.82, 2.02], "for_holes": [2.77, 2.56]}, "r²SCAN+rVV10_upward_field_MV_per_cm": 1.4}, "r²SCAN+rVV10_surroundings": {"the_emptied_site": {"height_above_the_bottom_cation_plane_A": 4.8, "its_nearest_atoms_before_A": "Hf 2.02; Zr 2.15; Hf 2.17; O 2.53; O 2.68; O 2.74; O 2.79; O 2.81", "and_after_A": "O 2.22; O 2.29; Hf 2.30; Zr 2.32; Hf 2.38; O 2.60; O 2.68; O 2.71"}, "electrons_that_the_electrode's_own_atoms_gain_at_the_bottom_and_top_by_Bader": [0.4, 0.21], "cation_planes_from_the_bottom": {"height_A": [0.0, 3.02, 6.1, 9.05, 12.0, 14.92], "cations'_offset_above_their_layer's_anions_A": [0.0, 0.02, 0.23, 0.24, 0.25, 0.31], "that_offset_in_the_bulk_A": [0.17, 0.17, 0.17, 0.17, 0.17, 0.17], "states_at_the_Fermi_level_per_eV_and_cation": [0.084, 0.0082, 0.0016, 0.00059, 0.0077, 0.14], "cations'_mean_Bader_charge_e": [2.51, 2.65, 2.65, 2.66, 2.67, 2.48], "that_offset_without_the_defect_A": [0.16, 0.19, 0.18, 0.18, 0.18, 0.23], "the_defect's_shift_of_the_bands_against_the_Fermi_level_eV": [-0.31, -0.8, -0.88, -0.72, -0.37, -0.06]}}, "r²SCAN+rVV10_structure": {"formula": "O47Hf12Zr12Ru42", "cell_A": [[-3.486, 6.227, 0.0], [-7.27, 0.0, 0.0], [1.461, 1.489, 30.823]], "only_these_atoms_are_printed": "those within 4.5 Å of the defect", "the_emptied_site_x_y_z_A": [-4.15, 2.55, 4.8], "atoms_x_y_z_A": "O -3.57 2.02 0.65; O -6.83 6.20 2.20; O -4.66 3.72 2.29; O -1.85 3.24 2.37; Hf -3.54 2.03 2.65; Zr -7.30 2.12 3.05; Zr -8.70 5.32 3.12; Hf -5.23 5.36 3.26; O -5.36 1.26 3.35; O -7.05 4.15 3.71; O -1.94 1.29 3.99; O -3.26 5.02 4.11; O -8.25 5.75 5.24; O -6.95 2.12 5.29; O -5.43 5.34 5.40; O -1.87 3.25 5.85; Hf -7.11 4.14 5.90; Zr -3.51 4.37 6.09; Zr -1.57 1.19 6.11; Hf -5.37 1.15 6.29; O -7.08 0.05 6.69; O -5.13 3.22 6.69; O -3.39 1.03 6.93; O -3.11 4.28 8.21; O -5.48 1.22 8.35; Zr -4.99 3.32 9.07"}, "notes_on_the_results": {"doubts": ["Atoms of the film over 6 Å from the defect moved by up to 0.4 Å, so the energy includes a change in the film itself."]}, "run_times": ["r²SCAN+rVV10 relaxation of the film's bulk crystal in VASP (12 atoms): 830 s on 32 vCPUs (AMD EPYC).", "r²SCAN+rVV10, PBEsol, LDA, RPBE, TASK band edges of the film's bulk crystal in VASP (12 atoms): 117 s on 32 vCPUs (AMD EPYC).", "HSE06 band edges of the film's bulk crystal in VASP (12 atoms): 3,415 s on 32 vCPUs (AMD EPYC).", "r²SCAN+rVV10 Berry phases and PBEsol optical permittivity of the film's bulk crystal in VASP (12 atoms): 938 s on 32 vCPUs (AMD EPYC).", "r²SCAN+rVV10 relaxation of an electrode's bulk crystal in VASP (2 atoms): 217 s on 16 vCPUs (AMD EPYC).", "r²SCAN+rVV10 relaxation and single points of a molecule in VASP (2 atoms): 313 s on 16 vCPUs (AMD EPYC).", "search for an interface's structure with the learned potential PET-MAD, 2 runs (78 atoms): 348 to 415 s each on 32 vCPUs (AMD EPYC).", "first relaxation of a capacitor with the learned potential PET-MAD, 5 runs (90 to 114 atoms): 17 to 27 s each on 8 vCPUs (AMD EPYC, Intel Xeon).", "r²SCAN+rVV10 relaxation of a capacitor in VASP, with steps from PET-MAD, 9 runs (90 to 114 atoms): 1,007 to 3,809 s each on 32 vCPUs (AMD EPYC, Intel Xeon).", "search for a defect's site with the learned potential PET-MAD (114 atoms): 122 s on 32 vCPUs (Intel Xeon).", "r²SCAN+rVV10 single point of a capacitor in VASP, with Bader charges by critic2, 2 runs (113 to 114 atoms): 701 to 863 s each on 32 vCPUs (AMD EPYC, Intel Xeon).", "PBEsol, LDA, RPBE single points of a capacitor in VASP, 2 runs (113 to 114 atoms): 815 to 1,085 s each on 32 vCPUs (AMD EPYC).", "PBEsol single point of a capacitor in VASP, 2 runs (113 to 114 atoms): 1,213 to 1,480 s each on 32 vCPUs (AMD EPYC).", "r²SCAN+rVV10 single point of a capacitor with spin in VASP, 2 runs (113 to 114 atoms): 1,820 to 3,785 s each on 32 vCPUs (Intel Xeon).", "TASK single point of a capacitor in VASP (114 atoms): 727 s on 32 vCPUs (Intel Xeon).", "r²SCAN+rVV10 band edges and Berry phase of a crystal that repeats the film's middle in VASP (12 atoms): 73 s on 32 vCPUs (AMD EPYC)."]}